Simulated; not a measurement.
{"material": "P-62m CaAgAs(0001) on R-3m BaNiF₆(11-20)", "family": "junctions of semiconductors and insulators", "design": {"substrate": "BaNiF6", "film": "CaAgAs", "fit": 1}, "method": "One abrupt interface between two stoichiometric slabs in vacuum, at 0 K, with the film strained to the substrate. Indices are on the axes of each space group's standard setting. Each crystal was relaxed beforehand in r²SCAN+rVV10 in VASP. The learned potential PET-MAD ranked its faces and endings, and with D3 chose the arrangement, and but for magnetic metals and some other magnets set the film's thinning and inner displacements and each slab's far face, which DFT holds as they are. r²SCAN+rVV10 in our DFT code (PAW, 480 eV, dipole correction) relaxed up to 6 Å on each side of the interface, and the same atoms of each slab alone, for up to three pairs of endings. The values are those of the pair with the highest work of separation less the cost of its two cuts, which is the potential's less what the bare slabs gain in DFT. Band edges are those of the unstrained bulk crystals in HSE06, plus any spin–orbit shift, lined up by the atoms' potentials in each slab's middle, and followed to the interface along any field there. The spin–orbit shifts of CaAgAs are HSE06's own, on that build. They're how far the whole zone's edges move, against the mean potential, when the coupling is turned on. The spin–orbit shifts of BaNiF₆ are from r²SCAN in VASP.", "check_against_measurements": {"summary": "The valence offsets were compared with published measurements on 103 pairs, whatever face was measured, and the conduction offsets on 40, many of them derived from measured gaps. They were 0.91 and 0.93 eV off (root mean square). Half of the valence offsets were within 0.38 eV, but 19 missed by over 1 eV, and the worst by 3.9 eV. Sorted afterwards, those with a face that is said to be made neutral by a partly filled plane, or with a warning of a field, did no better than predicting no change, and those with a gap of over 6 eV were about 1.2 eV off. The work and the dipole are unchecked. About a fifth of the library was added after this comparison: most of its magnets, ordered alloys and semimetals, every crystal of over 24 atoms, and those with Pr, Nd or a noble gas.", "properties": {"valence offset": {"bar": "missed, with a mean error in a change of 0.92 eV, against a bar of 0.35 and 1.76 for predicting no change", "least_change_taken_as_resolved": "0.95 eV"}, "conduction offset": {"bar": "missed, with a mean error in a change of 0.70 eV, against a bar of 0.35 and 1.42 for predicting no change", "least_change_taken_as_resolved": "0.95 eV"}}}, "warnings": ["Nothing tests how far the two crystals would react in time, or whether this interface could be grown. Other faces, endings or oxygen contents can give very different values."], "caution": "Some of these results are doubtful; see the notes after them.", "substrate": {"formula": "BaNiF6", "space_group": "R-3m", "lattice_lengths_A": [7.248, 7.248, 6.913], "face": "(11-20)", "cells_in_the_ending": 1, "outer_planes_before_relaxing": "F₂, BaNiF₂ at 1.2 Å, F₂ at 2.5 Å", "on_the_relaxed_bare_face": "each element's outermost atom lies at a depth of 0.0 Å for F, 1.2 Å for Ni and 1.4 Å for Ba", "hse06_gap_eV": 3.98, "r2scan_rvv10_gap_without_spin_orbit_coupling_eV": 2.13, "spin_orbit_coupling_included": true, "bare_ionisation_energy_eV": 10.59, "bare_electron_affinity_eV": 6.61}, "film": {"formula": "CaAgAs", "space_group": "P-62m", "lattice_lengths_A": [7.18, 7.18, 4.264], "face": "(0001)", "cells_in_the_ending": 2, "outer_planes_before_relaxing": "Ca₃As, Ag₆As₄ at 2.1 Å", "on_the_relaxed_bare_face": "each element's outermost atom lies at a depth of 0.0 Å for As, 0.4 Å for Ca and 2.3 Å for Ag", "note": "The lattice lengths are the unstrained crystal's, and the bare levels the strained film's.", "hse06_gap_eV": 0.06, "r2scan_rvv10_gap_without_spin_orbit_coupling_eV": 0.1, "spin_orbit_coupling_included": true, "bare_ionisation_energy_eV": 2.37, "bare_electron_affinity_eV": 2.31}, "fit": "2 cells of CaAgAs(0001) on 3 of BaNiF₆(11-20), with [11-20] along [0001], in 86.8 Å² and 228 atoms; the film is strained by +0.9% and −3.7% in the plane and +1.2% along its normal", "values": {"valence_offset_eV": 3.83, "conduction_offset_eV": -0.09, "work_of_separation_J_per_m2": 2.2, "shortest_distance_across_A": 2.08, "interface_dipole_eV": -4.39, "alignment": "between types I and II, as the two conduction edges are nearly level"}, "standard_errors": {"valence_offset_eV": 0.2, "conduction_offset_eV": 0.2, "interface_dipole_eV": 0.2}, "definitions": {"valence_offset_eV": "The film's valence edge less the substrate's.", "conduction_offset_eV": "The film's conduction edge less the substrate's.", "work_of_separation_J_per_m2": "The energy to part the interface into two relaxed slabs, with the film still strained.", "shortest_distance_across_A": "The shortest distance between an atom of the substrate and one of the film.", "interface_dipole_eV": "How far joining raises the film's levels against the substrate's, from where a common vacuum level puts them.", "standard_errors": "Rough allowances for tied endings, a field in a slab, charge in r²SCAN's bands or a semimetal's gap on the k-mesh. They aren't statistical, and leave out the method's own error."}, "search": ["the learned potential PET-MAD, with D3's dispersion, relaxed 32 placings, and has a work of separation of 2.31 J/m² for this one", "BaNiF₆ ends, before relaxing and in one cell of its face, in F₂, BaNiF₂ at 1.2 Å, F₂ at 2.5 Å", "CaAgAs(0001) is made neutral by a partly filled outer plane, and ends, before relaxing and in 2 cells of its face, in Ca₃As, Ag₆As₄ at 2.1 Å"], "other_endings": [], "bonding": "shortest distance across 2.08 Å (As–F, the film's atom first); contacts within 1.17 times their covalent radii and 0.7 Å of both atoms' shortest: Ca–F 15.0 per nm² at 2.12–2.46 Å, Ca–Ni 1.2 per nm² at 2.79 Å", "structure": {"cell_A": [[3.335, 6.056, 0.0], [-10.996, 6.056, 0.0], [0.0, 0.0, 60.48]], "symbols": "F F Ba Ni F F F F F F Ba Ni F F F F F F Ba Ni F F F F F F Ba Ni F F F F F F Ba Ni F F F F F F Ba Ni F F F F F F Ba Ni F F F F F F Ba Ni F F F F F F Ba Ni F F F F F F Ba Ni F F F F F F Ba Ni F F F F F F Ba Ni F F F F F F Ba Ni F F F F F F Ba Ni F F F F F F Ba Ni F F F F Ca Ca As Ca Ag Ag Ag As As Ag Ag Ag As As Ca Ca Ca As Ca Ca Ca As Ag Ag Ag As As Ag Ag Ag As As Ca Ca Ca As Ca Ca Ca As Ag Ag Ag As As Ag Ag Ag As As Ca Ca Ca As Ca Ca Ca As Ag Ag Ag As As Ag Ag Ag As As Ca Ca Ca As Ca Ca Ca As Ag Ag Ag As As Ag Ag Ag As As Ca Ca Ca As Ca Ca Ca As Ag Ag Ag As As Ag Ag Ag As As Ca Ca Ca As", "substrate_atoms": 120, "positions_from_the_learned_potential_A": [[-3.46, 9.73, 7.79], [-5.68, 8.47, 7.82], [-0.0, 0.01, 9.17], [-4.55, 9.09, 9.02], [-3.77, 7.48, 8.98], [-5.33, 10.7, 9.02], [-5.66, 8.48, 10.31], [-3.41, 9.68, 10.28], [-2.71, 6.65, 11.51], [-9.74, 5.48, 11.52], [-6.94, 9.09, 12.72], [-8.61, 6.06, 12.76], [-7.86, 4.45, 12.74], [-4.58, 7.67, 12.75], [-9.74, 5.47, 13.99], [-2.69, 6.64, 13.99], [-3.41, 9.67, 15.14], [-5.69, 8.5, 15.14], [-7.66, 12.11, 16.38], [-4.55, 9.08, 16.38], [-3.81, 7.47, 16.38], [-5.29, 10.7, 16.38], [-5.69, 8.5, 17.62], [-3.41, 9.67, 17.62], [-2.69, 6.64, 18.76], [-9.74, 5.47, 18.76], [-6.95, 9.08, 19.92], [-8.59, 6.05, 20.0], [-7.82, 4.44, 20.04], [-4.61, 7.68, 20.02], [-9.69, 5.41, 21.25], [-2.75, 6.73, 21.27], [-3.34, 9.55, 22.89], [-5.54, 8.39, 22.7], [-6.21, 5.98, 23.48], [-4.52, 8.91, 24.05], [-3.74, 7.19, 24.17], [-5.46, 10.77, 24.17], [-5.74, 8.26, 25.27], [-3.68, 9.66, 25.5], [-8.24, 9.73, 7.79], [0.54, 2.41, 7.82], [-1.44, 6.06, 9.17], [1.67, 3.03, 9.02], [-8.55, 7.48, 8.98], [0.89, 4.64, 9.02], [0.56, 2.43, 10.31], [-8.19, 9.68, 10.28], [-7.49, 6.65, 11.51], [-0.19, 5.48, 11.52], [-0.72, 3.03, 12.72], [0.94, 6.06, 12.76], [1.69, 4.45, 12.74], [-9.35, 7.67, 12.75], [-0.19, 5.47, 13.99], [-7.47, 6.64, 13.99], [-8.19, 9.67, 15.14], [0.53, 2.44, 15.14], [-1.44, 6.06, 16.38], [-9.33, 9.08, 16.38], [-8.59, 7.47, 16.38], [0.93, 4.65, 16.38], [0.53, 2.44, 17.62], [-8.19, 9.67, 17.62], [-7.47, 6.64, 18.76], [-0.19, 5.47, 18.76], [-0.72, 3.04, 19.86], [0.93, 6.08, 19.99], [1.7, 4.47, 20.05], [-9.38, 7.65, 20.1], [-0.17, 5.44, 21.28], [-7.47, 6.65, 21.27], [-7.99, 9.85, 22.52], [0.6, 2.63, 22.69], [0.04, 0.12, 23.29], [-9.13, 9.1, 23.86], [-8.48, 7.43, 23.83], [0.97, 4.6, 24.39], [0.5, 2.12, 25.41], [-7.95, 9.64, 25.26], [-2.02, 3.67, 7.79], [-4.24, 2.41, 7.82], [-6.22, 6.06, 9.17], [-3.11, 3.03, 9.02], [-2.33, 1.43, 8.98], [-3.89, 4.64, 9.02], [-4.21, 2.43, 10.31], [-1.97, 3.63, 10.28], [2.07, 6.65, 11.51], [-4.97, 5.48, 11.52], [-5.5, 3.03, 12.72], [-3.83, 6.06, 12.76], [-3.09, 4.45, 12.74], [0.2, 7.67, 12.75], [-4.97, 5.47, 13.99], [2.08, 6.64, 13.99], [-1.97, 3.61, 15.14], [-4.25, 2.44, 15.14], [-6.22, 6.06, 16.38], [-3.11, 3.03, 16.38], [-2.37, 1.41, 16.38], [-3.85, 4.65, 16.38], [-4.25, 2.44, 17.62], [-1.97, 3.61, 17.62], [2.08, 6.64, 18.76], [-4.97, 5.47, 18.76], [-2.17, 9.09, 19.89], [-3.84, 6.07, 20.0], [-3.06, 4.46, 20.11], [0.16, 7.68, 20.0], [-4.98, 5.45, 21.26], [2.03, 6.73, 21.25], [-1.89, 3.33, 22.73], [-0.83, 8.29, 22.53], [-1.59, 5.91, 23.38], [-3.2, 2.9, 23.85], [0.93, 7.18, 24.32], [-3.93, 4.61, 23.77], [-1.14, 8.35, 25.07], [-2.16, 3.53, 25.28], [-5.84, 3.51, 52.2], [-6.7, 7.37, 52.21], [-3.89, 7.06, 52.69], [-2.12, 4.85, 52.21], [-4.6, 5.77, 50.34], [-4.77, 8.73, 50.25], [-9.17, 7.24, 50.14], [-7.47, 9.29, 50.31], [-7.32, 5.22, 50.38], [2.52, 5.69, 50.29], [-0.91, 2.69, 50.14], [-2.0, 7.2, 50.25], [-3.61, 3.17, 50.37], [-0.09, 5.21, 50.31], [-5.72, 3.73, 48.17], [-6.02, 10.74, 48.17], [-6.76, 7.24, 48.15], [-3.79, 7.22, 48.15], [1.43, 3.71, 48.16], [-2.2, 4.73, 48.15], [0.37, 7.22, 48.17], [0.01, 1.12, 48.21], [-4.64, 5.73, 46.02], [-4.72, 8.7, 46.02], [-9.19, 7.24, 46.02], [-7.45, 9.25, 46.02], [-7.3, 5.21, 46.02], [2.53, 5.73, 46.02], [-0.89, 2.64, 46.02], [-2.02, 7.24, 46.02], [-3.62, 3.19, 46.02], [-0.14, 5.21, 46.02], [-5.74, 3.71, 43.86], [-6.02, 10.76, 43.86], [-6.78, 7.24, 43.86], [-3.8, 7.2, 43.86], [1.43, 3.71, 43.86], [-2.19, 4.7, 43.86], [0.39, 7.24, 43.86], [0.03, 1.15, 43.86], [-4.64, 5.73, 41.7], [-4.72, 8.7, 41.7], [-9.19, 7.24, 41.7], [-7.45, 9.25, 41.7], [-7.3, 5.21, 41.7], [2.53, 5.73, 41.7], [-0.89, 2.64, 41.7], [-2.02, 7.24, 41.7], [-3.62, 3.19, 41.7], [-0.14, 5.21, 41.7], [-5.74, 3.71, 39.55], [-6.02, 10.76, 39.55], [-6.78, 7.24, 39.55], [-3.8, 7.2, 39.55], [1.43, 3.71, 39.55], [-2.19, 4.7, 39.55], [0.39, 7.24, 39.55], [0.03, 1.15, 39.55], [-4.64, 5.73, 37.39], [-4.72, 8.7, 37.39], [-9.19, 7.24, 37.39], [-7.45, 9.25, 37.39], [-7.3, 5.21, 37.39], [2.53, 5.73, 37.39], [-0.89, 2.64, 37.39], [-2.02, 7.24, 37.39], [-3.62, 3.19, 37.39], [-0.14, 5.21, 37.39], [-5.74, 3.71, 35.23], [-6.02, 10.76, 35.23], [-6.78, 7.24, 35.23], [-3.8, 7.2, 35.23], [1.43, 3.71, 35.23], [-2.19, 4.7, 35.23], [0.39, 7.24, 35.23], [0.03, 1.15, 35.23], [-4.64, 5.73, 33.07], [-4.72, 8.7, 33.07], [-9.19, 7.24, 33.07], [-7.45, 9.25, 33.08], [-7.3, 5.21, 33.07], [2.53, 5.73, 33.07], [-0.89, 2.64, 33.07], [-2.02, 7.24, 33.07], [-3.62, 3.19, 33.08], [-0.14, 5.21, 33.07], [-5.73, 3.72, 30.9], [-6.01, 10.81, 30.89], [-6.8, 7.23, 30.85], [-3.82, 7.18, 30.84], [1.41, 3.65, 30.92], [-2.17, 4.69, 30.9], [0.4, 7.25, 30.93], [0.03, 1.16, 30.97], [-4.64, 5.63, 28.76], [-4.76, 8.76, 28.93], [-8.93, 7.18, 28.4], [-7.45, 9.31, 28.77], [-7.24, 5.19, 28.74], [2.42, 5.67, 29.05], [-0.85, 2.64, 28.71], [-1.95, 7.25, 28.92], [-3.59, 3.22, 28.85], [-0.18, 5.25, 28.7], [-5.8, 10.24, 26.26], [1.29, 3.88, 26.56], [-2.85, 1.76, 26.44], [0.05, 0.8, 26.85]], "relaxed_positions_A": [[-3.46, 9.73, 7.79], [-5.68, 8.47, 7.82], [-0.0, 0.01, 9.17], [-4.55, 9.09, 9.02], [-3.77, 7.48, 8.98], [-5.33, 10.7, 9.02], [-5.66, 8.48, 10.31], [-3.41, 9.68, 10.28], [-2.71, 6.65, 11.51], [-9.74, 5.48, 11.52], [-6.94, 9.09, 12.72], [-8.61, 6.06, 12.76], [-7.86, 4.45, 12.74], [-4.58, 7.67, 12.75], [-9.74, 5.47, 13.99], [-2.69, 6.64, 13.99], [-3.41, 9.67, 15.14], [-5.69, 8.5, 15.14], [-7.66, 12.11, 16.38], [-4.55, 9.08, 16.38], [-3.81, 7.47, 16.38], [-5.29, 10.7, 16.38], [-5.69, 8.5, 17.62], [-3.41, 9.67, 17.62], [-2.69, 6.64, 18.76], [-9.74, 5.47, 18.76], [-6.95, 9.08, 20.01], [-8.61, 6.06, 20.0], [-7.84, 4.45, 20.05], [-4.62, 7.69, 19.96], [-9.74, 5.44, 21.23], [-2.77, 6.76, 21.25], [-3.27, 9.72, 22.86], [-5.44, 8.4, 22.58], [-6.18, 6.07, 23.55], [-4.6, 9.04, 24.0], [-3.75, 7.48, 24.21], [-5.65, 10.63, 24.08], [-5.98, 8.19, 25.26], [-3.91, 9.76, 25.53], [-8.24, 9.73, 7.79], [0.54, 2.41, 7.82], [-1.44, 6.06, 9.17], [1.67, 3.03, 9.02], [-8.55, 7.48, 8.98], [0.89, 4.64, 9.02], [0.56, 2.43, 10.31], [-8.19, 9.68, 10.28], [-7.49, 6.65, 11.51], [-0.19, 5.48, 11.52], [-0.72, 3.03, 12.72], [0.94, 6.06, 12.76], [1.69, 4.45, 12.74], [-9.35, 7.67, 12.75], [-0.19, 5.47, 13.99], [-7.47, 6.64, 13.99], [-8.19, 9.67, 15.14], [0.53, 2.44, 15.14], [-1.44, 6.06, 16.38], [-9.33, 9.08, 16.38], [-8.59, 7.47, 16.38], [0.93, 4.65, 16.38], [0.53, 2.44, 17.62], [-8.19, 9.67, 17.62], [-7.47, 6.64, 18.76], [-0.19, 5.47, 18.76], [-0.71, 3.08, 19.98], [0.92, 6.12, 19.99], [1.69, 4.52, 20.13], [-9.38, 7.67, 20.0], [-0.23, 5.57, 21.25], [-7.52, 6.67, 21.29], [-7.87, 9.63, 22.44], [0.64, 2.21, 22.57], [-0.11, -0.14, 23.28], [-9.23, 8.92, 23.79], [-8.66, 7.27, 24.19], [0.85, 4.46, 23.72], [-0.37, 1.68, 25.62], [-8.38, 9.77, 25.32], [-2.02, 3.67, 7.79], [-4.24, 2.41, 7.82], [-6.22, 6.06, 9.17], [-3.11, 3.03, 9.02], [-2.33, 1.43, 8.98], [-3.89, 4.64, 9.02], [-4.21, 2.43, 10.31], [-1.97, 3.63, 10.28], [2.07, 6.65, 11.51], [-4.97, 5.48, 11.52], [-5.5, 3.03, 12.72], [-3.83, 6.06, 12.76], [-3.09, 4.45, 12.74], [0.2, 7.67, 12.75], [-4.97, 5.47, 13.99], [2.08, 6.64, 13.99], [-1.97, 3.61, 15.14], [-4.25, 2.44, 15.14], [-6.22, 6.06, 16.38], [-3.11, 3.03, 16.38], [-2.37, 1.41, 16.38], [-3.85, 4.65, 16.38], [-4.25, 2.44, 17.62], [-1.97, 3.61, 17.62], [2.08, 6.64, 18.76], [-4.97, 5.47, 18.76], [-2.18, 9.12, 19.99], [-3.86, 6.09, 20.0], [-3.08, 4.48, 20.06], [0.17, 7.73, 19.89], [-4.99, 5.48, 21.25], [1.98, 6.82, 21.28], [-1.82, 3.75, 22.49], [-0.63, 8.44, 22.36], [-1.59, 6.23, 23.43], [-3.05, 3.21, 23.64], [0.3, 6.15, 25.56], [-3.82, 5.04, 23.98], [-0.86, 8.55, 24.87], [-1.83, 3.77, 25.14], [-5.8, 3.37, 52.27], [-6.66, 7.23, 52.29], [-3.85, 6.91, 52.76], [-2.08, 4.7, 52.28], [-4.56, 5.63, 50.41], [-4.73, 8.59, 50.32], [-9.13, 7.09, 50.22], [-7.43, 9.14, 50.39], [-7.28, 5.07, 50.45], [2.56, 5.54, 50.36], [-0.86, 2.54, 50.21], [-1.96, 7.06, 50.32], [-3.57, 3.03, 50.45], [-0.05, 5.07, 50.39], [-5.67, 3.59, 48.25], [-5.98, 10.6, 48.24], [-6.72, 7.09, 48.23], [-3.75, 7.08, 48.22], [1.48, 3.56, 48.23], [-2.16, 4.58, 48.22], [0.41, 7.08, 48.25], [0.05, 0.97, 48.28], [-4.59, 5.59, 46.09], [-4.68, 8.55, 46.09], [-9.15, 7.09, 46.09], [-7.41, 9.1, 46.09], [-7.26, 5.06, 46.09], [2.57, 5.59, 46.09], [-0.85, 2.5, 46.09], [-1.98, 7.09, 46.09], [-3.58, 3.05, 46.09], [-0.09, 5.06, 46.09], [-5.7, 3.57, 43.93], [-5.98, 10.61, 43.93], [-6.74, 7.09, 43.93], [-3.76, 7.06, 43.93], [1.47, 3.57, 43.93], [-2.15, 4.56, 43.93], [0.43, 7.09, 43.93], [0.07, 1.0, 43.93], [-4.59, 5.59, 41.78], [-4.68, 8.55, 41.78], [-9.15, 7.09, 41.78], [-7.41, 9.1, 41.78], [-7.26, 5.06, 41.78], [2.57, 5.59, 41.78], [-0.85, 2.5, 41.78], [-1.98, 7.09, 41.78], [-3.58, 3.05, 41.78], [-0.09, 5.06, 41.78], [-5.7, 3.57, 39.62], [-5.98, 10.61, 39.62], [-6.74, 7.09, 39.62], [-3.76, 7.06, 39.62], [1.47, 3.57, 39.62], [-2.15, 4.56, 39.62], [0.43, 7.09, 39.62], [0.07, 1.0, 39.62], [-4.59, 5.59, 37.46], [-4.68, 8.55, 37.46], [-9.15, 7.09, 37.46], [-7.41, 9.1, 37.46], [-7.26, 5.06, 37.46], [2.57, 5.59, 37.46], [-0.85, 2.5, 37.46], [-1.98, 7.09, 37.46], [-3.58, 3.05, 37.46], [-0.09, 5.06, 37.46], [-5.7, 3.57, 35.3], [-5.98, 10.61, 35.3], [-6.74, 7.09, 35.3], [-3.76, 7.06, 35.3], [1.47, 3.57, 35.3], [-2.15, 4.56, 35.3], [0.43, 7.09, 35.3], [0.07, 1.0, 35.3], [-4.59, 5.59, 33.15], [-4.68, 8.55, 33.15], [-9.15, 7.09, 33.15], [-7.41, 9.1, 33.15], [-7.26, 5.06, 33.15], [2.57, 5.59, 33.15], [-0.85, 2.5, 33.15], [-1.98, 7.09, 33.15], [-3.58, 3.05, 33.15], [-0.09, 5.06, 33.15], [-5.68, 3.55, 31.01], [-5.96, 10.7, 30.98], [-6.77, 7.09, 30.92], [-3.8, 7.06, 30.93], [1.47, 3.54, 30.95], [-2.16, 4.56, 31.02], [0.46, 7.06, 31.02], [0.07, 0.98, 31.02], [-4.48, 5.49, 28.85], [-4.69, 8.6, 28.91], [-7.97, 7.06, 27.83], [-7.31, 9.26, 28.89], [-7.07, 4.94, 28.81], [2.36, 5.47, 28.6], [-0.92, 2.44, 28.91], [-1.94, 7.04, 28.95], [-3.56, 3.02, 28.93], [-0.2, 5.02, 28.8], [-6.12, 10.1, 26.22], [0.35, 4.02, 25.89], [-2.65, 2.04, 26.33], [0.55, 1.03, 27.36]], "largest_force_eV_per_A": 0.041}, "notes_on_the_results": {"warnings": ["CaAgAs's bare levels, and so the dipole, are those of its partly filled plane, and may be far from a real surface's. So may the line-up, where the crystals hardly bond.", "In r²SCAN's narrower gaps the two crystals' bands overlap, so charge that passes between them may make the offsets too small.", "The joined cell has rearranged, moving an atom of F in BaNiF₆ by 2.4 Å and an atom of Ag in CaAgAs by 1.6 Å, and another search could end elsewhere.", "The crystals have begun to react or mix, and the values include that. These atoms have lost at least half of their shortest bonds to their own crystal, and are bonded to the other: 2 F of BaNiF₆ (from Ni to Ca).", "The comparison with measurements had no search of the whole zone, and took every spin–orbit shift from r²SCAN, so it doesn't test how the edges of CaAgAs are found here."]}, "run_times": ["structure search with the learned potential PET-MAD and D3 (228 atoms): 1,127 s on 16 vCPUs (AMD EPYC).", "r²SCAN+rVV10 potentials and edges of a bulk crystal in our DFT code, 2 runs (8 to 9 atoms): 6 s each on 16 vCPUs (AMD EPYC).", "HSE06 band edges of a bulk crystal in our DFT code, 2 runs (8 to 9 atoms): 9 to 12 s each on 16 vCPUs (AMD EPYC).", "r²SCAN+rVV10 relaxation of a slab in our DFT code, 3 runs (108 to 228 atoms): 106 to 2,433 s each on 16 vCPUs (AMD EPYC, Intel Xeon).", "r²SCAN+rVV10 single point of a slab in our DFT code, 3 runs (108 to 228 atoms): 61 to 907 s each on 16 vCPUs (AMD EPYC, Intel Xeon).", "HSE06 band edges of BaNiF₆, at listed points and over the zone, in our DFT code (8 atoms): 15 s on 16 vCPUs (AMD EPYC).", "HSE06 band edges of CaAgAs, at listed points and over the zone, in our DFT code (9 atoms): 65 s on 16 vCPUs (Intel Xeon).", "HSE06 band edges of CaAgAs over the zone, without and with spin–orbit coupling, each started from r²SCAN, in our DFT code (9 atoms): 1,268 s on 16 vCPUs (Intel Xeon)."]}